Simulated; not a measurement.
{"material": "Cmcm ScGe₂(010) on Fm-3m Rb₂S(110)", "family": "metals on semiconductors and insulators", "design": {"substrate": "Rb2S", "film": "ScGe2", "fit": 1}, "method": "One abrupt interface between two stoichiometric slabs in vacuum, at 0 K, with the film strained to the substrate. Indices are on the axes of each space group's standard setting. Each crystal was relaxed beforehand in r²SCAN+rVV10 in VASP. The learned potential PET-MAD ranked its faces and endings, and with D3 chose the arrangement, and but for magnetic metals and some other magnets set the film's thinning and inner displacements and each slab's far face, which DFT holds as they are. r²SCAN+rVV10 in our DFT code (PAW, 480 eV, dipole correction) relaxed up to 6 Å on each side of the interface, and the same atoms of each slab alone, for up to three pairs of endings. The values are those of the pair with the highest work of separation less the cost of its two cuts, which is the potential's less what the bare slabs gain in DFT. Band edges are those of the unstrained bulk crystals in HSE06, plus any spin–orbit shift from r²SCAN in VASP, lined up by the atoms' potentials in each slab's middle, and followed to the interface along any field there.", "check_against_measurements": {"summary": "The barriers were compared with published measurements on 249 pairs, whatever face was measured and with a pair's two barriers related by its measured gap, and were 0.45 eV off for electrons and 0.53 for holes (root mean square), with the largest misses on wide gaps. Their differences between two substrates under one metal beat predicting none, though for electrons only narrowly without the gaps of over 5 eV, but those between two metals on one substrate didn't: they were 0.44 eV off against 0.38, though 70% of those measured at 0.2 eV or more had the right sign. The works were compared with those of 62 pairs, mostly from liquid drops on ceramics or glass and then raised by 28% (the median by which the solid metals' calculated surface energies exceed their liquids' measured surface tensions), and were 0.76 J/m² too high on average, most of all on nitrides, SiC and diamond, and their differences were worse than predicting none (1.04 against 0.54 J/m²). The dipole is unchecked. Where two metals' barriers were calculated to differ by 0.65 eV or more, the measured difference was typically a third of that, so a ranking of metals is the calculation's, and may not hold in real contacts. The 25 electron barriers that were calculated at 0.6 eV or less, with 1.5 eV or more for holes, were 0.5 eV too low on average. About a fifth of the library was added after this comparison: most of its magnets, ordered alloys and semimetals, every crystal of over 24 atoms, and those with Pr, Nd or a noble gas. Eleven electron barriers with those metals, seven of them Cr's, were then 0.77 eV off, or 0.43 without Cr on BN, which was 2.2 eV too low. Three more were stopped unfinished.", "properties": {"electron barrier": {"bar": "missed, with an error in a change of substrate of 0.63 eV, against a bar of 0.40 and 1.31 for predicting no change", "least_change_taken_as_resolved": "0.65 eV"}, "hole barrier": {"bar": "missed, with an error in a change of substrate of 0.80 eV, against a bar of 0.40 and 1.71 for predicting no change", "least_change_taken_as_resolved": "0.8 eV"}}, "failed": {"a barrier's change between two metals on one substrate": "an error of 0.44 eV, against a bar of 0.40 and 0.38 for predicting no change", "work of separation": "an error in a change of 1.04 J/m², against a bar of 0.45 and 0.54 for predicting no change"}}, "known_limit": "Against measurements of liquid metals on crystals with a gap, this method's works of separation did worse than predicting no change. They are those of ideal, clean faces, and can be many times the measured ones, above all on diamond, SiC and nitrides. Our DFT code often warns that a k-mesh, which is shifted off Γ, lacks the crystal's symmetry. For 107 bulk crystals with that warning, the HSE06 gaps were within 0.1 eV of VASP's. Its effect on the slabs is untested.", "warnings": ["Nothing tests how far the two crystals would react in time, or whether this interface could be grown. Other faces, endings or oxygen contents can give very different values."], "caution": "Some of these results are doubtful; see the notes after them.", "substrate": {"formula": "Rb2S", "space_group": "Fm-3m", "lattice_lengths_A": [7.717, 7.717, 7.717], "face": "(110)", "cells_in_the_ending": 1, "outer_planes_before_relaxing": "Rb₂S, Rb₂S at 2.7 Å", "on_the_relaxed_bare_face": "each element's outermost atom lies at a depth of 0.0 Å for Rb and 0.2 Å for S", "hse06_gap_eV": 2.96, "r2scan_rvv10_gap_without_spin_orbit_coupling_eV": 2.27, "spin_orbit_coupling_included": true, "bare_ionisation_energy_eV": 4.09, "bare_electron_affinity_eV": 1.13}, "film": {"formula": "ScGe2", "space_group": "Cmcm", "lattice_lengths_A": [3.868, 14.955, 3.777], "face": "(010)", "cells_in_the_ending": 1, "outer_planes_before_relaxing": "Ge₂, Sc at 2.2 Å, Ge at 2.9 Å", "on_the_relaxed_bare_face": "each element's outermost atom lies at a depth of 0.0 Å for Ge and 2.4 Å for Sc", "note": "The lattice lengths are the unstrained crystal's, and the bare levels the strained film's.", "bare_work_function_eV": 5.18}, "fit": "6 cells of ScGe₂(010) on 2 of Rb₂S(110), with [100] along [001], in 84.2 Å² and 114 atoms; the film is strained by −0.2% and −3.7% in the plane and +1.8% along its normal", "values": {"electron_barrier_eV": 0.85, "hole_barrier_eV": 2.11, "work_of_separation_J_per_m2": 0.87, "shortest_distance_across_A": 2.32, "interface_dipole_eV": 3.2}, "standard_errors": {"work_of_separation_J_per_m2": 0.09, "electron_barrier_eV": 0.31, "hole_barrier_eV": 0.31, "interface_dipole_eV": 0.89, "shortest_distance_across_A": 0.14}, "definitions": {"electron_barrier_eV": "The substrate's conduction edge less the Fermi level.", "hole_barrier_eV": "The Fermi level less the substrate's valence edge.", "work_of_separation_J_per_m2": "The energy to part the interface into two relaxed slabs, with the film still strained.", "shortest_distance_across_A": "The shortest distance between an atom of the substrate and one of the film.", "interface_dipole_eV": "How far joining raises the film's levels against the substrate's, from where a common vacuum level puts them.", "standard_errors": "Rough allowances for tied endings, a field in a slab, charge in r²SCAN's bands or a semimetal's gap on the k-mesh. They aren't statistical, and leave out the method's own error."}, "search": ["the learned potential PET-MAD, with D3's dispersion, relaxed 32 placings of 2 pairs of endings, and has a work of separation of 0.72 J/m² for this one", "Rb₂S ends, before relaxing and in one cell of its face, in Rb₂S, Rb₂S at 2.7 Å", "ScGe₂ ends, before relaxing and in one cell of its face, in Ge₂, Sc at 2.2 Å, Ge at 2.9 Å"], "other_endings": ["in the same DFT with ScGe₂ ending in Sc, Ge at 0.7 Å, Ge at 2.4 Å, which ranks 0.17 J/m² behind: electron barrier 0.24 eV, hole barrier 2.72 eV, dipole +1.43 eV and work of separation 0.69 J/m², with a bare work function of 2.80 eV for ScGe₂ and Sc–S nearest across (its joined cell's furthest atom, of Sc, moved 0.58 Å; less sure, for charge in r²SCAN's own bands)", "another pair of endings ties with the first, in this ranking or in the potential's alone, so its values could have come first"], "bonding": "shortest distance across 2.32 Å (Ge–S, the film's atom first); contacts within 1.17 times their covalent radii and 0.7 Å of both atoms' shortest: Ge–S 2.4 per nm² at 2.32–2.36 Å, Ge–Rb 15.4 per nm² at 3.38–3.92 Å", "structure": {"cell_A": [[0.0, 7.717, 0.0], [-10.913, 0.0, 0.0], [0.0, 0.0, 46.08]], "symbols": "Rb Rb S Rb Rb S Rb Rb S Rb Rb S Rb Rb S Rb Rb S Rb Rb S Rb Rb S Rb Rb S Rb Rb S Rb Rb S Rb Rb S Rb Rb S Rb Rb S Sc Ge Ge Sc Ge Ge Sc Ge Ge Sc Ge Ge Sc Ge Ge Sc Ge Ge Sc Ge Ge Sc Ge Ge Sc Ge Ge Sc Ge Ge Sc Ge Ge Sc Ge Ge Sc Ge Ge Sc Ge Ge Sc Ge Ge Sc Ge Ge Sc Ge Ge Sc Ge Ge Sc Ge Ge Sc Ge Ge Sc Ge Ge Sc Ge Ge Sc Ge Ge Sc Ge Ge", "substrate_atoms": 42, "positions_from_the_learned_potential_A": [[-2.73, 1.82, 6.95], [-2.73, 5.89, 6.95], [-5.47, 7.71, 7.18], [-5.46, 5.76, 9.78], [-5.46, 1.95, 9.77], [-2.74, 3.86, 9.63], [-2.73, 1.93, 12.46], [-2.73, 5.79, 12.46], [-5.46, 0.0, 12.46], [-5.46, 5.79, 15.19], [-5.46, 1.93, 15.19], [-2.73, 3.86, 15.19], [-2.73, 1.93, 17.91], [-2.73, 5.79, 17.91], [-5.46, 0.0, 17.91], [-5.46, 5.63, 20.54], [-5.45, 1.9, 20.59], [-2.7, 3.85, 20.63], [-2.98, 2.0, 23.44], [-2.51, 5.77, 23.39], [-5.45, 7.42, 23.2], [-8.19, 1.82, 6.95], [-8.19, 5.89, 6.95], [-0.01, 7.71, 7.18], [-0.0, 5.76, 9.78], [-0.0, 1.95, 9.77], [-8.19, 3.86, 9.63], [-8.18, 1.93, 12.46], [-8.18, 5.79, 12.46], [0.0, 0.0, 12.46], [0.0, 5.79, 15.19], [0.0, 1.93, 15.19], [-8.18, 3.86, 15.19], [-8.18, 1.93, 17.91], [-8.18, 5.79, 17.91], [0.0, 0.0, 17.91], [-0.01, 5.81, 20.6], [-10.91, 1.99, 20.68], [-8.22, 3.85, 20.64], [-7.97, 1.97, 23.43], [-8.39, 5.82, 23.38], [-0.02, 0.35, 23.52], [-7.29, 2.42, 39.13], [-5.47, 4.35, 38.92], [-7.29, 4.35, 37.09], [-5.47, 6.27, 36.26], [-5.47, 4.35, 34.11], [-7.29, 6.28, 34.04], [-7.29, 4.35, 31.85], [-5.47, 2.42, 31.13], [-7.27, 6.27, 29.4], [-5.47, 4.33, 28.74], [-5.45, 6.75, 25.48], [-7.33, 4.34, 26.36], [-7.29, 6.28, 39.13], [-5.47, 0.49, 38.92], [-7.29, 0.49, 37.09], [-5.47, 2.42, 36.26], [-5.47, 0.49, 34.11], [-7.29, 2.42, 34.04], [-7.29, 0.49, 31.85], [-5.47, 6.28, 31.13], [-7.29, 2.44, 29.44], [-5.47, 0.54, 28.76], [-5.48, 2.56, 26.46], [-7.32, 0.49, 26.55], [-0.02, 2.42, 39.13], [-9.11, 4.35, 38.92], [-0.01, 4.35, 37.09], [-9.11, 6.27, 36.26], [-9.11, 4.35, 34.11], [-0.01, 6.28, 34.04], [-0.01, 4.35, 31.85], [-9.11, 2.42, 31.13], [-0.01, 6.29, 29.38], [-9.12, 4.34, 28.73], [-9.15, 6.29, 26.66], [-0.02, 4.44, 26.11], [-0.02, 6.28, 39.13], [-9.11, 0.49, 38.92], [-0.01, 0.49, 37.09], [-9.11, 2.42, 36.26], [-9.11, 0.49, 34.11], [-0.01, 2.42, 34.04], [-0.01, 0.49, 31.85], [-9.11, 6.28, 31.13], [-0.01, 2.41, 29.39], [-9.07, 0.49, 28.79], [-9.09, 2.42, 26.6], [-0.02, 0.62, 25.85], [-3.66, 2.42, 39.13], [-1.84, 4.35, 38.92], [-3.65, 4.35, 37.09], [-1.83, 6.27, 36.26], [-1.83, 4.35, 34.11], [-3.65, 6.28, 34.04], [-3.65, 4.35, 31.85], [-1.83, 2.42, 31.13], [-3.67, 6.27, 29.4], [-1.82, 4.34, 28.73], [-1.8, 6.3, 26.66], [-3.64, 4.37, 26.38], [-3.66, 6.28, 39.13], [-1.84, 0.49, 38.92], [-3.65, 0.49, 37.09], [-1.83, 2.42, 36.26], [-1.83, 0.49, 34.11], [-3.65, 2.42, 34.04], [-3.65, 0.49, 31.85], [-1.83, 6.28, 31.13], [-3.65, 2.44, 29.44], [-1.86, 0.49, 28.79], [-1.86, 2.43, 26.59], [-3.63, 0.51, 26.56]], "relaxed_positions_A": [[-2.73, 1.82, 6.95], [-2.73, 5.89, 6.95], [-5.47, 7.71, 7.18], [-5.46, 5.76, 9.78], [-5.46, 1.95, 9.77], [-2.74, 3.86, 9.63], [-2.73, 1.93, 12.46], [-2.73, 5.79, 12.46], [-5.46, 0.0, 12.46], [-5.46, 5.79, 15.19], [-5.46, 1.93, 15.19], [-2.73, 3.86, 15.19], [-2.73, 1.93, 17.91], [-2.73, 5.79, 17.91], [-5.46, 0.0, 17.91], [-5.44, 5.65, 20.55], [-5.45, 1.91, 20.59], [-2.71, 3.88, 20.6], [-3.03, 2.05, 23.43], [-2.46, 5.85, 23.42], [-5.38, 7.47, 23.16], [-8.19, 1.82, 6.95], [-8.19, 5.89, 6.95], [-0.01, 7.71, 7.18], [-0.0, 5.76, 9.78], [-0.0, 1.95, 9.77], [-8.19, 3.86, 9.63], [-8.18, 1.93, 12.46], [-8.18, 5.79, 12.46], [0.0, 0.0, 12.46], [0.0, 5.79, 15.19], [0.0, 1.93, 15.19], [-8.18, 3.86, 15.19], [-8.18, 1.93, 17.91], [-8.18, 5.79, 17.91], [0.0, 0.0, 17.91], [-0.0, 5.85, 20.66], [-10.92, 2.07, 20.61], [-8.19, 3.88, 20.6], [-7.93, 1.99, 23.4], [-8.35, 5.91, 23.38], [-0.02, 0.46, 23.38], [-7.32, 2.37, 39.23], [-5.5, 4.3, 39.03], [-7.32, 4.29, 37.2], [-5.5, 6.22, 36.37], [-5.5, 4.3, 34.22], [-7.31, 6.23, 34.15], [-7.31, 4.3, 31.95], [-5.5, 2.37, 31.23], [-7.3, 6.19, 29.54], [-5.51, 4.29, 28.84], [-5.33, 6.77, 25.42], [-7.46, 4.04, 26.15], [-7.32, 6.23, 39.23], [-5.5, 0.44, 39.03], [-7.32, 0.44, 37.2], [-5.5, 2.36, 36.37], [-5.5, 0.44, 34.22], [-7.31, 2.37, 34.15], [-7.31, 0.44, 31.95], [-5.5, 6.23, 31.23], [-7.3, 2.36, 29.56], [-5.49, 0.5, 28.75], [-5.47, 2.56, 26.68], [-7.39, 0.31, 26.54], [-0.04, 2.37, 39.23], [-9.14, 4.3, 39.03], [-0.04, 4.29, 37.2], [-9.14, 6.22, 36.37], [-9.13, 4.3, 34.22], [-0.04, 6.23, 34.15], [-0.04, 4.3, 31.95], [-9.13, 2.37, 31.23], [-0.04, 6.24, 29.47], [-9.14, 4.22, 28.8], [-8.94, 6.0, 26.78], [-0.07, 4.59, 25.93], [-0.04, 6.23, 39.23], [-9.14, 0.44, 39.03], [-0.04, 0.44, 37.2], [-9.14, 2.36, 36.37], [-9.13, 0.44, 34.22], [-0.04, 2.37, 34.15], [-0.04, 0.44, 31.95], [-9.13, 6.23, 31.23], [-0.05, 2.37, 29.51], [-9.07, 0.41, 28.86], [-9.1, 2.18, 26.63], [-0.18, 0.95, 25.63], [-3.68, 2.37, 39.23], [-1.86, 4.3, 39.03], [-3.68, 4.29, 37.2], [-1.86, 6.22, 36.37], [-1.86, 4.3, 34.22], [-3.68, 6.23, 34.15], [-3.68, 4.3, 31.95], [-1.86, 2.37, 31.23], [-3.7, 6.22, 29.53], [-1.85, 4.34, 28.65], [-1.37, 6.62, 26.72], [-3.86, 4.34, 26.2], [-3.68, 6.23, 39.23], [-1.86, 0.44, 39.03], [-3.68, 0.44, 37.2], [-1.86, 2.36, 36.37], [-1.86, 0.44, 34.22], [-3.68, 2.37, 34.15], [-3.68, 0.44, 31.95], [-1.86, 6.23, 31.23], [-3.68, 2.43, 29.54], [-1.94, 0.48, 28.93], [-1.91, 2.52, 26.58], [-3.56, 0.45, 26.63]], "largest_force_eV_per_A": 0.055}, "notes_on_the_results": {"warnings": ["The joined cell has rearranged, moving an atom of Ge in ScGe₂ by 1.3 Å, and another search could end elsewhere.", "The crystals have begun to react or mix, and the values include that. These atoms have lost at least half of their shortest bonds to their own crystal, and are bonded to the other: 2 Ge of ScGe₂ (from Sc to S)."]}, "run_times": ["structure search with the learned potential PET-MAD and D3 (114 atoms): 167 s on 16 vCPUs (AMD EPYC).", "r²SCAN+rVV10 potentials and edges of a bulk crystal in our DFT code (3 atoms): 4 s on 16 vCPUs (AMD EPYC).", "HSE06 band edges of a bulk crystal in our DFT code (3 atoms): 5 s on 16 vCPUs (AMD EPYC).", "r²SCAN+rVV10 relaxation of a slab in our DFT code, 5 runs (42 to 114 atoms): 43 to 469 s each on 16 vCPUs (Intel Xeon).", "r²SCAN+rVV10 single point of a slab in our DFT code, 5 runs (42 to 114 atoms): 71 to 387 s each on 16 vCPUs (AMD EPYC, Intel Xeon)."]}